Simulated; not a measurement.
{"formula": "La4SiBi2", "space_group": "I-42d", "property": "magnetic ground state among collinear orders", "method": {"name": "r²SCAN+rVV10", "program": "dft", "known_error": "On metals with no moment on V to Ni or in an f shell in our tests, it told rightly whether a magnet has a net moment or is an antiferromagnet in 4 of 7, gave moments to 7 of 18 that have no magnetic order, and made weak magnets' moments several times too large. Its competing phases and elements may have used any of our builds. Put on one zero, their energies agreed within 0.13 meV per atom in nine of ten, but about one magnetic run in fifty ended in another state."}, "notes": ["The moments are spins alone, and a site's is that within a sphere whose radius is about 0.4 of its atom's shortest bond.", "The values with spin–orbit coupling rest on a further run, with no atom moved and the spins started along c. All the others leave it out.", "The polarisation is averaged over about 0.1 eV."], "caution": "Some of these results are doubtful; see the notes after them.", "structure": {"cell": {"a": 9.6, "c": 9.815}, "sites": [["La", "16e", 0.0685, 0.1952, 0.2941], ["Si", "4a", 0, 0, 0], ["Bi", "8d", 0.3878, 0.25, 0.125]], "relaxed_in": "r²SCAN+rVV10", "starting_structure": "a guess, made by putting other elements into a structure that a learned potential had relaxed, and scaling its cell"}, "values": {"magnetic_order": "ferromagnetic", "kind_of_order_is_decided_in_this_method": true, "net_moment_μB_per_formula_unit": 1.58, "magnetisation_T": 0.082, "site_moments_μB": {"La": 0.14, "Si": -0.03}, "spin_polarisation_at_fermi_level_percent": 3, "with_spin_orbit": {"net_spin_moment_μB_per_formula_unit": 1.51}, "without_it_on_the_same_k_points": {"net_spin_moment_μB_per_formula_unit": 1.51}, "list_of_orders": [{"order": "parallel spins", "energy_meV_per_magnetic_atom": 0}, {"order": "no moments", "energy_meV_per_magnetic_atom": 7.6}]}, "ground_state": {"method": "r²SCAN+rVV10", "program": "dft", "energy_above_hull_meV_per_atom": 19}, "notes_on_the_results": {"notes": ["By their coarse meshes of k-points, the list's energies can be several meV off.", "DFT often gives a metal weak moments that the real one lacks, so this one's may not be real.", "This is the lowest state found from seven collinear starts. The list's distances and energies, per La, are from rougher runs with fewer k-points, on the structure relaxed from parallel spins. With the two compared states relaxed and with the full k-points, the best other state lies 7.6 meV per La higher."]}}